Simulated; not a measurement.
{"formula": "Ra2Sr2Sb2O", "space_group": "I4/mmm", "property": "orbital make-up of the electronic states", "method": {"name": "r²SCAN+rVV10, with Löwdin's projections of the states", "program": "our DFT code", "known_error": "In our tests on 61 crystals, our DFT code and VASP agreed within 0.05 eV on a centre and 1 point on a share nine times in ten, but another choice of orbitals often changes a share by 10 to 60% of itself, and typically moves a centre by 0.1 eV, or by 0.3 for an early metal's d and 0.7 for a metal's p."}, "notes": ["Our DFT code projects the states on free atoms' orbitals, made orthogonal by Löwdin's method, and our own script averages over energy, so counts and shares are approximate.", "A shell's centre is the mean energy of the middle 80% of its filled states, over all its element's atoms, and its marks are the means around their 10% and 90% points. Its count includes its share of the bonds, so a formally empty shell has one too.", "What a shell has below the lowest energy that is counted, as in the 2s bands of N, O and F, is left out, so its count can be short.", "Energies are from the valence-band top, and states are counted down to −12 eV, or −17 for Sb 5s. A shell may have gaps between its marks, so its centre is a mean and needn't be a level. Weight in a distant band can pull a mark far out, and the centre too.", "The shares of the highest filled and the lowest empty state are means over any states that are degenerate with them. Those within 0.3 eV can differ, since a flatter band nearby can outweigh that state.", "The rest of the states lies in shells that aren't named, such as most elements' outer s, or in no orbital, as between the atoms. Most metals' empty p shells aren't projected on, so their neighbours' counts and shares take in part of that weight.", "The empty d shells of Ra and Sr are projected on for the shares, and not for the counts.", "The d shells of Ra and Sr are wide enough to take in part of the neighbours' states, so their weight in the filled states can be too high.", "These states are calculated without spin–orbit coupling, which would split Sb 5p.", "The remaining notes are on the crystal's structure and ground state.", "Nearly all the compounds of Ra from which the hull is built are copies of like elements' compounds, so a missing competing phase is likelier than usual.", "Without spin–orbit coupling, a narrow gap in r²SCAN+rVV10 of a compound of Sb, Te, Hg or Tl can be too wide as well as too narrow.", "With spin–orbit coupling a gap in r²SCAN+rVV10 is usually too narrow, so it needn't be nearer the real one than the gap without."], "values": {"filled_shells": {"Sb 5s": {"electrons_per_atom": 1.8, "centre_eV": -7.89, "lower_mark_eV": -8.3, "upper_mark_eV": -7.7}, "Sb 5p": {"electrons_per_atom": 4.9, "centre_eV": -1.07, "lower_mark_eV": -1.9, "upper_mark_eV": -0.5}, "O 2p": {"electrons_per_atom": 5.4, "centre_eV": -2.81, "lower_mark_eV": -3.3, "upper_mark_eV": -2.1}}, "shares_within_0.3_eV_of_the_valence_band_top_percent": {"Sb 5p": 83, "Ra 6d": 8, "O 2p": 2, "Sr 4d": 2, "the rest": 5}, "shares_within_0.3_eV_of_the_conduction_band_bottom_percent": {"Ra 6d": 77, "Sr 4d": 13, "Sb 5p": 6, "the rest": 4}, "shares_of_the_highest_filled_state_percent": {"Sb 5p": 94, "O 2p": 2, "the rest": 5}, "shares_of_the_lowest_empty_state_percent": {"Ra 6d": 80, "Sr 4d": 15, "the rest": 4}}, "structure": {"cell": {"a": 5.118, "c": 18.27}, "sites": [["Ra", "4e", 0, 0, 0.1677], ["Sr", "4c", 0, 0.5, 0], ["Sb", "4e", 0, 0, 0.3711], ["O", "2a", 0, 0, 0]], "relaxed_in": "r²SCAN+rVV10", "starting_structure": "a guess, made by putting other elements into another crystal's structure, with its cell estimated from like compounds, by learned potentials and a fit to DFT's volumes"}, "ground_state": {"method": "r²SCAN+rVV10", "program": "our DFT code", "energy_above_hull_meV_per_atom": 0, "magnetic_order": "none"}, "run_times": {"this_property": ["Our DFT code, r²SCAN+rVV10 single point with density of states, 2 runs (7 atoms, 6×6×6 k-mesh, 11×11×11 k-mesh for the density of states): 29 to 37 s each on 16 vCPUs (Intel Xeon).", "Of these, the runs added for the analysis of the shells (methods run: r²SCAN+rVV10) used 9.9 vCPU-minutes.", "Of these, the runs added for the analysis of the band edges (methods run: r²SCAN+rVV10) used 7.7 vCPU-minutes.", "A calculation may also rest on runs that weren't added for it."]}}